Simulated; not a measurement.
{"property": "local vibrational modes of a defect", "host": "α-Al₂O₃", "formula": "Al2O3", "defect": "C on a site of Al paired with a vacancy of O", "symbol": "C_Al–v_O", "charge": "+3", "space_group_of_the_host": "R-3c", "series": ["Local modes of C on a site of Al paired with another defect, in α-Al₂O₃", "Local modes of C_Al–v_O in α-Al₂O₃, by charge", "Local modes of C_Al–v_O(+3) across hosts"], "method": "Every value is calculated by DFT, and not measured, in the plane-wave PAW program VASP 6.6.1, and is in the meta-GGA r²SCAN unless it's under another method's name. The cell has 80 sites, on the lattice of r²SCAN in our DFT code, with one mean-value k-point, a cutoff of 500 eV and the PAW files Al, C_GW_new and O_GW_new. Its charge has a uniform background, and its forces no correction for that. Each run began with a rough one in PBEsol, from neutral atoms, whose mismatch in charge can set off a BRMIX warning there. The form and spin that it starts from were the lowest at this charge in HSE06, in a search of many sites, shapes and spins in our DFT code, on an earlier build, in which this charge is stable for some Fermi levels. That leaves out states whose carrier spreads into the host's bands. Such a search misses a lower form in about 4% of cases. r²SCAN relaxed that start, and moved the light atom (C#1) by ±0.02 Å along three axes. The other force constants began as the perfect supercell's in r²SCAN, with guessed springs for new bonds. Those that a local mode needs were then calculated, by further moves along it, until at least 95% of it lay along calculated moves. That analysis is by our own code. To compare methods, the screened hybrid HSE06 and the GGAs PBEsol and RPBE were each set to relax the defect in that cell, and to move it there along the highest of those modes, up to three (only the highest of a degenerate set), allowing for a small change in their shape. All keep that one lattice. Each method's own would change its values. There is no dispersion term, spin–orbit coupling, temperature or zero-point expansion of the lattice.", "lab_check": "For modes of heavier atoms, r²SCAN passed a check against 45 measured lines in semiconductors, with none in an oxide. It found no mode for one. Its harmonic values of the rest were 2.0% off on average and 9% at worst, and its changes between defects in one host were 8% off, with the right sign in 269 of the 270 that were over 3%. HSE06 was about 2% off, and PBEsol and RPBE 3 to 4% too low. Over both H and heavier atoms, 45 isotope shifts were 4.6% off. Most of the measured lines were read in abstracts, reviews and tables, and no mode in a gap of the host's bands was among them.", "known_error": "In 95 defects in oxides, nitrides and other crystals with wide gaps, a cell of about twice this size changed local modes by 0.5% on average and 2.6% at most, but for one that relaxed otherwise. A 2×2×2 k-mesh changed those of about 120 defects by 0.2% on average and 3% at most. Harder PAW files at 950 eV changed 115 defects' modes by 0.5% on average and 7% at most. Moving every atom changed three defects' by at most 0.2%. A mode near a band's edge can count as local in one cell and not in another, and one can be missed if it's weakly localised, above all in a gap, or if it lies mostly on a displaced neighbour. Under 1,000 cm⁻¹ HSE06's values, which come from its forces, are now and then rough. ", "definitions": "A local mode here lies outside the perfect crystal's phonon bands (over 1% above their top, or in a gap and 2.5% clear of them), and has at least 30% of its kinetic energy on the light atoms and their neighbours. The defect's other atoms may have modes of their own, which are given apart, and only where they were calculated and lie over 2% above the bands. The point group is that of the atoms within about 3 Å of the defect, to 0.05 Å. Modes that it makes degenerate are given as one, at their mean, since the cell's shape and its k-points can split them, and can lower the point group too. Wavenumbers are harmonic unless they're called anharmonic, and are for each element's commonest isotope. Whether a mode shows in infrared absorption or Raman scattering isn't calculated. A light atom's force constants and own wavenumbers are with every other atom held, along its three principal axes, and aren't lines of a spectrum. Its quartiles are those of the wavenumbers among which its kinetic energy along that axis is shared once all atoms move. Inside the host's bands these are rough, since they rest mostly on the perfect crystal's force constants, and are no sharp lines. A small v is a vacancy.", "structure_in_r²SCAN": {"shape": "One Al lies between the sites, with 6 O at 1.81 to 2.05 Å. One C lies between the sites, with 3 O at 1.29 to 1.30 Å. A 6-fold site of Al is empty, 4.21 Å from the Al and 1.23 Å from the C. A 4-fold site of O is empty, 5.32 Å from the Al and 2.64 Å from the C. A 6-fold site of Al is empty, 1.56 Å from the Al and 1.42 Å from the C. Those two atoms are 2.99 Å apart.", "point_group": "C1", "atoms_Å": {"C#1": "0.000 0.000 0.000", "O#2": "0.638 1.114 0.079", "O#3": "-1.292 -0.025 0.019", "O#4": "0.648 -1.125 0.000", "Al#5": "0.019 -0.001 2.988"}, "largest_force_left_eV/Å": 0.007}, "electrons_in_r²SCAN": {"net_spin_μB": 0, "least_gap_within_one_spin_at_the_k_point_eV": 4.37, "energies_of_other_net_spins_above_it_unrelaxed_eV": {"2 μB": 4.74}}, "top_of_the_host's_phonon_bands_in_r²SCAN": "877 cm⁻¹, from the force constants of a perfect cell of 190 sites. Those lack the long-range field of the longest longitudinal optical waves, which may lie higher, or in a gap. Without that field a gap among the optical bands can also close, and a mode in it then isn't listed.", "local_modes": [{"r²SCAN_wavenumber_cm⁻¹": 1478, "degeneracy": 1, "lies": "69% above the host's phonon bands", "shares_of_its_kinetic_energy": {"C#1": 0.74, "O#2": 0.15, "O#3": 0.07}, "moves_for_a_longest_of_1": {"C#1": "-0.67 -0.74 -0.03", "O#2": "0.21 0.33 0.02", "O#3": "0.26 0.06 -0.01", "O#4": "0.01 0.13 0.01"}, "changes_of_bonds_with_those_moves": {"C#1–O#2": 1.37, "C#1–O#3": -0.94, "C#1–O#4": -0.42}, "direction_of_C#1's_move": "88° from the c axis", "isotopes_in_r²SCAN": [{"change": "¹³C in place of ¹²C at C#1", "wavenumber_cm⁻¹": 1435, "shift_cm⁻¹": -42.9}, {"change": "¹⁸O in place of ¹⁶O at O#2", "wavenumber_cm⁻¹": 1466, "shift_cm⁻¹": -11.8}], "by_method_cm⁻¹": {"r²SCAN": 1478, "HSE06": 1518, "PBEsol": 1475, "RPBE": 1462}, "methods'_range_as_%_of_their_mean": 3.8}, {"r²SCAN_wavenumber_cm⁻¹": 1442, "degeneracy": 1, "lies": "64% above the host's phonon bands", "shares_of_its_kinetic_energy": {"C#1": 0.74, "O#4": 0.14, "O#3": 0.1}, "moves_for_a_longest_of_1": {"C#1": "-0.74 0.67 0.01", "O#2": "0.02 -0.12 -0.01", "O#3": "0.31 -0.05 0.00", "O#4": "0.21 -0.31 0.00"}, "changes_of_bonds_with_those_moves": {"C#1–O#2": -0.31, "C#1–O#3": -1.03, "C#1–O#4": 1.32}, "direction_of_C#1's_move": "89° from the c axis", "isotopes_in_r²SCAN": [{"change": "¹³C in place of ¹²C at C#1", "wavenumber_cm⁻¹": 1401, "shift_cm⁻¹": -41.5}], "by_method_cm⁻¹": {"r²SCAN": 1442, "HSE06": 1484, "PBEsol": 1438, "RPBE": 1427}, "methods'_range_as_%_of_their_mean": 3.9}, {"r²SCAN_wavenumber_cm⁻¹": 1084, "degeneracy": 1, "lies": "24% above the host's phonon bands", "motion": "It's mostly a motion of other atoms, with under a tenth of its kinetic energy on C#1.", "shares_of_its_kinetic_energy": {"O#4": 0.34, "O#3": 0.33, "O#2": 0.32}, "moves_for_a_longest_of_1": {"C#1": "0.00 0.03 -0.04", "O#2": "0.47 0.84 0.06", "O#3": "-0.97 -0.01 0.01", "O#4": "0.48 -0.88 -0.03"}, "changes_of_bonds_with_those_moves": {"C#1–O#2": 0.94, "C#1–O#3": 0.97, "C#1–O#4": 1.03}, "by_method_cm⁻¹": {"r²SCAN": 1084, "HSE06": 1113, "PBEsol": 1073, "RPBE": 1070}, "methods'_range_as_%_of_their_mean": 4.0}], "light_atoms_in_r²SCAN": [{"atom": "C#1", "neighbours_Å": {"O#2": 1.286, "O#3": 1.293, "O#4": 1.298}, "principal_axes": [{"axis": "-0.66 -0.75 -0.04", "force_constant_eV/Å²": 73.9, "own_wavenumber_cm⁻¹": 1294, "quartiles_cm⁻¹": [850, 1480, 1480]}, {"axis": "-0.75 0.66 0.01", "force_constant_eV/Å²": 69.9, "own_wavenumber_cm⁻¹": 1259, "quartiles_cm⁻¹": [820, 1440, 1440]}, {"axis": "-0.02 -0.04 1.00", "force_constant_eV/Å²": 22.4, "own_wavenumber_cm⁻¹": 712, "quartiles_cm⁻¹": [590, 810, 810]}]}], "bonds_by_method_Å": {"mean from C#1 to O#2, O#3 and O#4": {"r²SCAN": 1.292, "HSE06": 1.286, "PBEsol": 1.296, "RPBE": 1.299}}, "host_crystal": {"primitive_cell_Å": ["-4.7596 0.0000 0.0000", "2.3798 -4.1219 0.0000", "-2.3798 1.3740 4.3321"], "supercell_matrices": {"80 sites": [[-2, -2, 0], [-2, 0, 0], [0, 0, -2]]}}, "run_times": ["r²SCAN relaxation, force constants and local modes, in VASP, in the small cell (79 atoms): 1,399 s on 16 vCPUs (AMD EPYC).", "HSE06 relaxation and displacements, in VASP, in the small cell (79 atoms): 1,840 s on 16 vCPUs (AMD EPYC).", "PBEsol relaxation and displacements, in VASP, in the small cell (79 atoms): 357 s on 16 vCPUs (AMD EPYC).", "RPBE relaxation and displacements, in VASP, in the small cell (79 atoms): 350 s on 16 vCPUs (AMD EPYC).", "r²SCAN single point at another spin, in VASP, in the small cell (79 atoms): 145 s on 16 vCPUs (AMD EPYC)."]}